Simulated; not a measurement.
{"formula": "HfGeCl6", "space_group": "P-31c", "property": "orbital make-up of the electronic states", "method": {"name": "r²SCAN+rVV10, with Löwdin's projections of the states", "program": "our DFT code", "known_error": "In our tests on 61 crystals, our DFT code and VASP agreed within 0.05 eV on a centre and 1 point on a share nine times in ten, but another choice of orbitals often changes a share by 10 to 60% of itself, and typically moves a centre by 0.1 eV, or by 0.3 for an early metal's d and 0.7 for a metal's p."}, "notes": ["Our DFT code projects the states on free atoms' orbitals, made orthogonal by Löwdin's method, and our own script averages over energy, so counts and shares are approximate.", "A shell's centre is the mean energy of the middle 80% of its filled states, over all its element's atoms, and its marks are the means around their 10% and 90% points. Its count includes its share of the bonds, so a formally empty shell has one too.", "Energies are from the valence-band top, and states are counted down to −17 eV. A shell may have gaps between its marks, so its centre is a mean and needn't be a level. Weight in a distant band can pull a mark far out, and the centre too.", "The shares of the highest filled and the lowest empty state are means over any states that are degenerate with them. Those within 0.3 eV can differ, since a flatter band nearby can outweigh that state.", "The rest of the states lies in shells that aren't named, such as most elements' outer s, or in no orbital, as between the atoms. Most metals' empty p shells aren't projected on, so their neighbours' counts and shares take in part of that weight.", "These states are calculated without spin–orbit coupling, which would split Hf 5d.", "The remaining notes are on the crystal's structure and ground state.", "The gap of a halide in r²SCAN+rVV10 is typically 25 to 35% too narrow, by our tests."], "structure": {"cell": {"a": 6.539, "c": 11.545}, "sites": [["Hf", "2c", "1/3", "2/3", 0.25], ["Ge", "2a", 0, 0, 0.25], ["Cl", "12i", 0.0299, 0.3551, 0.1279]], "relaxed_in": "r²SCAN+rVV10", "starting_structure": "a guess, made by putting other elements into another crystal's structure, and relaxing or resizing it with learned potentials"}, "values": {"filled_shells": {"Hf 5d": {"electrons_per_atom": 2.4, "centre_eV": null, "lower_mark_eV": null, "upper_mark_eV": -1.7}, "Ge 4s": {"electrons_per_atom": 2.0, "centre_eV": -5.36, "lower_mark_eV": -9.0, "upper_mark_eV": -0.1}, "Ge 4p": {"electrons_per_atom": 1.5, "centre_eV": null, "lower_mark_eV": null, "upper_mark_eV": -2.3}, "Cl 3p": {"electrons_per_atom": 5.3, "centre_eV": -2.53, "lower_mark_eV": -4.1, "upper_mark_eV": -1.3}}, "shares_within_0.3_eV_of_the_valence_band_top_percent": {"Cl 3p": 64, "Ge 4s": 28, "Hf 5d": 6, "the rest": 1}, "shares_within_0.3_eV_of_the_conduction_band_bottom_percent": {"Hf 5d": 74, "Cl 3p": 15, "Ge 4p": 6, "the rest": 5}, "shares_of_the_highest_filled_state_percent": {"Cl 3p": 64, "Ge 4s": 28, "Hf 5d": 7, "the rest": 2}, "shares_of_the_lowest_empty_state_percent": {"Hf 5d": 74, "Cl 3p": 11, "Ge 4p": 10, "the rest": 6}}, "ground_state": {"method": "r²SCAN+rVV10", "program": "our DFT code", "energy_above_hull_meV_per_atom": 0, "magnetic_order": "none"}, "notes_on_the_results": {"notes": ["Part of Hf 5d lies far down, among the s bands, which pull its lower mark down to −14.7 eV, and can pull its centre too, which comes out at −4.54 eV, so neither is given as a value.", "Part of Ge 4p lies far down, among the s bands, which pull its lower mark down to −14.8 eV, and can pull its centre too, which comes out at −5.28 eV, so neither is given as a value."]}, "run_times": {"this_property": ["Our DFT code, r²SCAN+rVV10 single point with density of states (16 atoms, 75 k-points, 500-point k-mesh for the density of states): 32 s on 16 vCPUs (Intel Xeon)."]}}